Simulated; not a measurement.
{"subject": "Diffusion of the Ni vacancy along the Σ3 (111)[1-10] symmetric tilt boundary of NiSi2 (fluorite)", "series": ["Vacancies, alone or with a guest, diffusing along the Σ3 (111)[1-10] symmetric tilt boundary of NiSi2 (fluorite), in which the moving element changes", "Diffusion of the Ni vacancy along grain boundaries of NiSi2 (fluorite), in which the boundary changes"], "method": "Plane-wave PAW r²SCAN, at a cutoff of 480 eV, with no spin–orbit coupling, zero-point energy, tunnelling or entropy. The periodic cell has 210 sites and one defect, 10.1 Å from its images. Its size is fixed, as are the atoms at its second boundary, 16.4 Å away. The perfect crystal's cell has 96 sites, and meshes that are about as dense. A learned potential proposed the defect's forms and the hops between them, some of several atoms at once, within about 4.5 Å of the boundary. An optimiser of ours then relaxed on r²SCAN's forces the forms that might be lowest, and the forms and saddles of the lowest routes, aiming at 0.03 eV/Å, on 4 k-points and with a Gaussian smearing of 0.25 eV. Those runs had no spin. Hops in which atoms pass from site to site in a ring round the cell, or that take an antisite about half its width from the rest of the defect, were left out. Each relaxed hop was traced from end to end, in steps that move no atom by more than about 1 Å, so a short one may have no points but its ends and its top. No frequencies were calculated. Each energy is a single point on 21 k-points, with a search for lower electronic states, extrapolated from a smearing of 0.15 eV. There the program solves a few k-points and interpolates to the rest, and the search's trials take a coarser mesh. The other methods are such single points on r²SCAN's deciding structures, on 21 k-points, scaled to their own volume of NiSi2: PBEsol (360 eV, lengths × 1.0007) and RPBE (360 eV, lengths × 1.0174). Lengths, charges and moments are r²SCAN's. A route is a chain of hops that carries the defect on without end, at least partly along the named direction, and its migration barrier is its highest point over that defect's lowest form. Either element could hop into the vacancy, making antisites near it (up to three in the search's starts), so the defect is any such group that lacks one Ni atom, and it travels whole. Routes that need a second vacancy are left out. The clean boundary has the crystal's composition, and a strongly bound defect may mean that a real one doesn't. Each migration barrier counts from the lowest state in its own cell, so where the boundary binds the mover it can have a higher one than the crystal and still carry more.", "known_errors": "In random cases without a gap, a second search, twice as hard and on another potential, changed the easiest direction's value by 0.03 eV on average (2% of the mean value), and by over 0.1 eV in 4 of 32, and the other direction's by 0.02 eV on average (1% of the mean value), and by over 0.1 eV in 3 of 32. In tests, mostly of metals' grain boundaries, a new search in a cell of about twice the area changed the easiest direction's value by 0.15 eV on average (8% of the mean value), and by over 0.1 eV in 7 of 12, and the other direction's by 0.13 eV on average (6% of the mean value), and by over 0.1 eV in 3 of 11. One ordered boundary or interface at 0 K isn't a real one, which is more disordered and has many routes. ", "lab_check": "Too few measurements could be compared to pass or fail our migration barriers in conducting compounds. The mean error of r²SCAN was 1.56 eV for 3 loosely measured activation energies of guests in films of TiN (205% of their size, with all of ours too high). Such measurements disagree widely, and a film may have open gaps between its grains.", "clean_boundary": {"method": "r²SCAN", "crystal": "fluorite", "sigma": 3, "disorientation_deg": 60.0, "energy_J_m2": 0.639, "excess_volume_A": 0.82, "work_of_separation_J_m2": 1.59, "roomiest_hole_radius_A": 2.51, "roomiest_hole_radius_in_the_bulk_A": 2.33, "repeat_in_coincidence_cells": 1, "found_by": "A search of 7,980 trials on interatomic potentials, ranked by the learned PET-MAD, varied the grains' slide, the boundary's number of atoms and its repeat, at the crystal's composition. r²SCAN relaxed the lowest candidates, and this is the lowest of those that ended soundly, or the simplest that ties with it."}, "in_the_perfect_crystal": [{"defect": "the Ni vacancy", "searched": {"PET-MAD": {"starts": 76, "forms": 44, "paths": 133}, "r²SCAN": {"forms": 8, "paths": 4}}, "forms": [{"form": "A", "emptiest_Ni_site_before_it_was_emptied": {"neighbours_A": {"Si": [2.33, 2.33, 2.33, 2.33, 2.33, 2.33, 2.33, 2.33]}, "next_atom_beyond_those_A": 3.81, "Voronoi_volume_A3": 11.0}, "nearest_atom_to_that_site_now_A": 2.21, "over_the_lowest_form_eV": {"r²SCAN": 0.0}}, {"form": "B", "antisites": ["Si on Ni, 2.3 Å from the empty site"], "element_of_the_empty_site": "Si", "emptiest_Si_site_before_it_was_emptied": {"neighbours_A": {"Ni": [2.33, 2.33, 2.33, 2.33], "Si": [2.69, 2.69, 2.69, 2.69, 2.69, 2.69]}, "next_atom_beyond_those_A": 3.81, "Voronoi_volume_A3": 14.0}, "nearest_atom_to_that_site_now_A": 2.19, "over_the_lowest_form_eV": {"r²SCAN": 0.36}}, {"form": "C", "antisites": ["Si on Ni, 4.5 Å from the empty site"], "element_of_the_empty_site": "Si", "emptiest_Si_site_before_it_was_emptied": {"neighbours_A": {"Ni": [2.33, 2.33, 2.33, 2.33], "Si": [2.69, 2.69, 2.69, 2.69, 2.69, 2.69]}, "next_atom_beyond_those_A": 3.81, "Voronoi_volume_A3": 14.0}, "nearest_atom_to_that_site_now_A": 2.42, "over_the_lowest_form_eV": {"r²SCAN": 0.92}}, {"form": "D", "antisites": ["Ni on Si, 2.3 Å from the empty site", "Si on Ni, 3.8 Å from the empty site"], "element_of_the_empty_site": "Ni", "emptiest_Ni_site_before_it_was_emptied": {"neighbours_A": {"Si": [2.33, 2.33, 2.33, 2.33, 2.33, 2.33, 2.33, 2.33]}, "next_atom_beyond_those_A": 3.81, "Voronoi_volume_A3": 11.0}, "nearest_atom_to_that_site_now_A": 1.92, "over_the_lowest_form_eV": {"r²SCAN": 1.37}}, {"form": "E", "antisites": ["Ni on Si, 2.7 Å from the empty site", "Si on Ni, 2.3 Å from the empty site", "Si on Ni, 2.3 Å from the empty site"], "element_of_the_empty_site": "Si", "emptiest_Si_site_before_it_was_emptied": {"neighbours_A": {"Ni": [2.33, 2.33, 2.33, 2.33], "Si": [2.69, 2.69, 2.69, 2.69, 2.69, 2.69]}, "next_atom_beyond_those_A": 3.81, "Voronoi_volume_A3": 14.0}, "nearest_atom_to_that_site_now_A": 2.0, "over_the_lowest_form_eV": {"r²SCAN": 1.41}}, {"form": "F", "antisites": ["Ni on Si, 2.3 Å from the empty site", "Si on Ni, 3.8 Å from the empty site"], "element_of_the_empty_site": "Ni", "emptiest_Ni_site_before_it_was_emptied": {"neighbours_A": {"Si": [2.33, 2.33, 2.33, 2.33, 2.33, 2.33, 2.33, 2.33]}, "next_atom_beyond_those_A": 3.81, "Voronoi_volume_A3": 11.0}, "nearest_atom_to_that_site_now_A": 1.97, "over_the_lowest_form_eV": {"r²SCAN": 1.61}}, {"form": "G", "antisites": ["Ni on Si, 4.5 Å from the empty site", "Si on Ni, 3.8 Å from the empty site"], "element_of_the_empty_site": "Ni", "emptiest_Ni_site_before_it_was_emptied": {"neighbours_A": {"Si": [2.33, 2.33, 2.33, 2.33, 2.33, 2.33, 2.33, 2.33]}, "next_atom_beyond_those_A": 3.81, "Voronoi_volume_A3": 11.0}, "nearest_atom_to_that_site_now_A": 2.13, "over_the_lowest_form_eV": {"r²SCAN": 1.81}}, {"form": "H", "antisites": ["Ni on Si, 4.5 Å from the empty site", "Si on Ni, 3.8 Å from the empty site"], "element_of_the_empty_site": "Ni", "emptiest_Ni_site_before_it_was_emptied": {"neighbours_A": {"Si": [2.33, 2.33, 2.33, 2.33, 2.33, 2.33, 2.33, 2.33]}, "next_atom_beyond_those_A": 3.81, "Voronoi_volume_A3": 11.0}, "nearest_atom_to_that_site_now_A": 2.07, "over_the_lowest_form_eV": {"r²SCAN": 2.13}}], "main_hops": [{"hop": 1, "between_forms": ["D", "E"], "atoms_that_move_A": [["Si", 1.59]], "Si_at_the_top": {"neighbours_A": {"Ni": [2.18], "Si": [2.32, 2.32]}, "next_atom_beyond_those_A": 2.66, "Voronoi_volume_A3": 15.7, "Bader_charge_e": 0.25}, "top_over_its_two_ends_eV": {"r²SCAN": [0.27, 0.23]}, "top_over_the_lowest_form_eV": {"r²SCAN": 1.64}}, {"hop": 2, "between_forms": ["A", "D"], "atoms_that_move_A": [["Si", 2.18], ["Ni", 2.17]], "Si_at_the_top": {"neighbours_A": {"Si": [2.36, 2.36, 2.36, 2.48, 2.48, 2.54, 2.6], "Ni": [2.74]}, "next_atom_beyond_those_A": 3.69, "Voronoi_volume_A3": 13.6, "Bader_charge_e": 0.2}, "top_over_its_two_ends_eV": {"r²SCAN": [2.23, 0.86]}, "top_over_the_lowest_form_eV": {"r²SCAN": 2.23}}], "lowest_route_in_any_direction": {"hops_in_a_repeat": 4, "repeat_A": 3.8, "highest_hop": 2, "migration_barrier_eV": {"r²SCAN": 2.23, "PBEsol": 2.15, "RPBE": 1.84}}}], "at_the_boundary": [{"defect": "the Ni vacancy", "searched": {"PET-MAD": {"starts": 302, "forms": 267, "paths": 627}, "r²SCAN": {"forms": 11, "paths": 4, "further_tops_looked_at": 22}}, "forms": [{"form": "A", "emptiest_Ni_site_before_it_was_emptied": {"height_A": 2.08, "neighbours_A": {"Si": [2.23, 2.27, 2.27, 2.27, 2.37, 2.37, 2.37]}, "next_atom_beyond_those_A": 3.75, "Voronoi_volume_A3": 12.6}, "nearest_atom_to_that_site_now_A": 2.02, "over_the_lowest_form_eV": {"r²SCAN": 0.0}}, {"form": "B", "antisites": ["Si on Ni, 2.2 Å from the empty site"], "element_of_the_empty_site": "Si", "emptiest_Si_site_before_it_was_emptied": {"height_A": 4.31, "neighbours_A": {"Ni": [2.23, 2.34, 2.34, 2.34], "Si": [2.68, 2.68, 2.68, 2.75, 2.75, 2.75]}, "next_atom_beyond_those_A": 3.81, "Voronoi_volume_A3": 14.1}, "nearest_atom_to_that_site_now_A": 2.41, "over_the_lowest_form_eV": {"r²SCAN": 0.18}}, {"form": "C", "antisites": ["Si on Ni, 2.3 Å from the empty site"], "element_of_the_empty_site": "Si", "emptiest_Si_site_before_it_was_emptied": {"height_A": 2.66, "neighbours_A": {"Ni": [2.27, 2.27, 2.27, 2.46], "Si": [2.64, 2.64, 2.64, 2.75, 2.75, 2.75]}, "next_atom_beyond_those_A": 3.81, "Voronoi_volume_A3": 13.9}, "nearest_atom_to_that_site_now_A": 2.16, "over_the_lowest_form_eV": {"r²SCAN": 0.63}}, {"form": "D", "atoms_between_sites": ["Si"], "element_of_the_empty_site": "Si", "emptiest_Si_site_before_it_was_emptied": {"height_A": 4.31, "neighbours_A": {"Ni": [2.23, 2.34, 2.34, 2.34], "Si": [2.68, 2.68, 2.68, 2.75, 2.75, 2.75]}, "next_atom_beyond_those_A": 3.81, "Voronoi_volume_A3": 14.1}, "nearest_atom_to_that_site_now_A": 2.39, "host_atoms_well_off_their_sites": 1, "over_the_lowest_form_eV": {"r²SCAN": 0.63}}, {"form": "E", "atoms_between_sites": ["Si"], "element_of_the_empty_site": "Si", "emptiest_Si_site_before_it_was_emptied": {"height_A": 4.31, "neighbours_A": {"Ni": [2.23, 2.34, 2.34, 2.34], "Si": [2.68, 2.68, 2.68, 2.75, 2.75, 2.75]}, "next_atom_beyond_those_A": 3.81, "Voronoi_volume_A3": 14.1}, "nearest_atom_to_that_site_now_A": 2.14, "host_atoms_well_off_their_sites": 1, "over_the_lowest_form_eV": {"r²SCAN": 0.69}}, {"form": "F", "emptiest_Ni_site_before_it_was_emptied": {"height_A": 2.08, "neighbours_A": {"Si": [2.23, 2.27, 2.27, 2.27, 2.37, 2.37, 2.37]}, "next_atom_beyond_those_A": 3.75, "Voronoi_volume_A3": 12.6}, "nearest_atom_to_that_site_now_A": 1.99, "host_atoms_well_off_their_sites": 2, "over_the_lowest_form_eV": {"r²SCAN": 0.89}}, {"form": "G", "atoms_between_sites": ["Si"], "element_of_the_empty_site": "Si", "emptiest_Si_site_before_it_was_emptied": {"height_A": 2.66, "neighbours_A": {"Ni": [2.27, 2.27, 2.27, 2.46], "Si": [2.64, 2.64, 2.64, 2.75, 2.75, 2.75]}, "next_atom_beyond_those_A": 3.81, "Voronoi_volume_A3": 13.9}, "nearest_atom_to_that_site_now_A": 2.33, "host_atoms_well_off_their_sites": 1, "over_the_lowest_form_eV": {"r²SCAN": 0.96}}, {"form": "H", "antisites": ["Ni on Si, 2.3 Å from the empty site", "Si on Ni, 3.8 Å from the empty site"], "element_of_the_empty_site": "Ni", "emptiest_Ni_site_before_it_was_emptied": {"height_A": 2.08, "neighbours_A": {"Si": [2.23, 2.27, 2.27, 2.27, 2.37, 2.37, 2.37]}, "next_atom_beyond_those_A": 3.75, "Voronoi_volume_A3": 12.6}, "nearest_atom_to_that_site_now_A": 1.88, "over_the_lowest_form_eV": {"r²SCAN": 1.16}}, {"form": "I", "antisites": ["Ni on Si, 2.3 Å from the empty site", "Si on Ni, 3.8 Å from the empty site"], "element_of_the_empty_site": "Ni", "emptiest_Ni_site_before_it_was_emptied": {"height_A": 2.08, "neighbours_A": {"Si": [2.23, 2.27, 2.27, 2.27, 2.37, 2.37, 2.37]}, "next_atom_beyond_those_A": 3.75, "Voronoi_volume_A3": 12.6}, "nearest_atom_to_that_site_now_A": 1.88, "over_the_lowest_form_eV": {"r²SCAN": 1.18}}], "main_hops": [{"hop": 1, "between_forms": ["A", "C"], "atoms_that_move_A": [["Si", 1.99]], "Si_at_the_top": {"height_A": 2.06, "neighbours_A": {"Si": [2.34, 2.35, 2.35]}, "next_atom_beyond_those_A": 2.79, "Voronoi_volume_A3": 18.4, "Bader_charge_e": -0.19}, "top_over_its_two_ends_eV": {"r²SCAN": [0.88, 0.25]}, "top_over_the_lowest_form_eV": {"r²SCAN": 0.88}}, {"hop": 2, "between_forms": ["I", "H"], "atoms_that_move_A": [["Si", 2.03], ["Si", 2.02]], "Si_at_the_top": {"height_A": 1.24, "neighbours_A": {"Ni": [2.31], "Si": [2.44, 2.53, 2.54, 2.72, 2.74, 2.81]}, "next_atom_beyond_those_A": 3.03, "Voronoi_volume_A3": 16.7, "Bader_charge_e": 0.13}, "top_over_its_two_ends_eV": {"r²SCAN": [0.47, 0.49]}, "top_over_the_lowest_form_eV": {"r²SCAN": 1.65}}, {"hop": 3, "between_forms": ["A", "H"], "atoms_that_move_A": [["Si", 2.19], ["Ni", 2.07]], "Si_at_the_top": {"height_A": 1.89, "neighbours_A": {"Si": [2.38, 2.39, 2.39, 2.56, 2.57, 2.57], "Ni": [2.68]}, "next_atom_beyond_those_A": 3.56, "Voronoi_volume_A3": 16.0, "Bader_charge_e": -0.14}, "top_over_its_two_ends_eV": {"r²SCAN": [1.73, 0.57]}, "top_over_the_lowest_form_eV": {"r²SCAN": 1.73}}, {"hop": 4, "between_forms": ["I", "C"], "atoms_that_move_A": [["Ni", 2.1]], "Ni_at_the_top": {"height_A": 2.42, "neighbours_A": {"Si": [2.25, 2.31, 2.33, 2.62, 2.79, 2.81], "Ni": [2.84, 2.85]}, "next_atom_beyond_those_A": 3.3, "Voronoi_volume_A3": 16.0, "Bader_charge_e": -0.22}, "top_over_its_two_ends_eV": {"r²SCAN": [0.63, 1.19]}, "top_over_the_lowest_form_eV": {"r²SCAN": 1.82}}], "lowest_route_along_[1-10]": {"hops_in_a_repeat": 4, "repeat_A": {"[1-10]": 1.9, "[11-2]": 3.3}, "highest_hop": 4, "migration_barrier_eV": {"r²SCAN": 1.82, "PBEsol": 1.71, "RPBE": 1.45}}, "lowest_route_along_[11-2]": {"hops_in_a_repeat": 4, "repeat_A": {"[1-10]": 1.9, "[11-2]": 3.3}, "highest_hop": 4, "migration_barrier_eV": {"r²SCAN": 1.82, "PBEsol": 1.71, "RPBE": 1.45}}}], "result": {"in the perfect crystal": {"migration_barrier_eV": {"r²SCAN": 2.23, "PBEsol": 2.15, "RPBE": 1.84}}, "along [1-10]": {"migration_barrier_eV": {"r²SCAN": 1.82, "PBEsol": 1.71, "RPBE": 1.45}}, "along [11-2]": {"migration_barrier_eV": {"r²SCAN": 1.82, "PBEsol": 1.71, "RPBE": 1.45}}, "segregation_energy_eV_negative_if_bound": {"r²SCAN": -0.14, "PBEsol": -0.09, "RPBE": -0.09}, "easiest_top_over_the_lowest_state_in_the_perfect_crystal_eV": {"r²SCAN": 1.68, "PBEsol": 1.62, "RPBE": 1.35}, "easiest_direction_less_the_perfect_crystal_eV": {"r²SCAN": -0.41, "PBEsol": -0.44, "RPBE": -0.4}, "agreement": "The methods agree on the sign. In r²SCAN, PBEsol and RPBE the migration barrier is lower along the boundary. They span 0.04 eV, or 9% of the largest.", "with_the_segregation_energy_counted": {"about": "That difference plus the segregation energy is the change in the activation energy of the flux that this defect carries, while it's dilute and in equilibrium with the perfect crystal. A strongly bound one soon fills its sites, and then gains less. Another defect may carry more.", "easiest_direction_less_the_perfect_crystal_eV": {"r²SCAN": -0.55, "PBEsol": -0.53, "RPBE": -0.49}, "agreement": "The methods agree on the sign. In r²SCAN, PBEsol and RPBE that flux has a lower activation energy along the boundary. They span 0.06 eV, or 11% of the largest."}, "log10_rates": {"about": "The common logarithm of (kT/h) exp(−E/kT), per second, with that migration barrier as E. The prefactor is assumed, and entropies and correlation are left out, so it may be off by a few powers of ten. It's for a defect that is already there.", "at_100_C": {"easiest direction": {"r²SCAN": -11.7, "PBEsol": -10.2, "RPBE": -6.7, "spread": 5.0}, "perfect crystal": {"r²SCAN": -17.2, "PBEsol": -16.1, "RPBE": -12.0, "spread": 5.2}}, "at_400_C": {"easiest direction": {"r²SCAN": -0.5, "PBEsol": 0.3, "RPBE": 2.3, "spread": 2.8}, "perfect crystal": {"r²SCAN": -3.5, "PBEsol": -2.9, "RPBE": -0.6, "spread": 2.9}}}}, "structures": {"of": "the Ni vacancy, at the boundary, relaxed in r²SCAN", "cell_A": [[9.5214, -3.2983, 0.0], [7.6171, 6.5966, 0.0], [0.0, 0.0, 32.7343]], "boundary_at_z_A": 16.37, "symbols": "Si Si Si Si Si Si Si Si Si Si Si Si Si Si Si Si Si Si Si Si Si Si Si Si Si Si Si Si Si Si Si Si Si Si Si Si Si Si Si Si Si Si Si Si Si Si Si Si Si Si Si Si Si Si Si Si Si Si Si Si Si Si Si Si Si Si Si Si Si Si Si Si Si Si Si Si Si Si Si Si Si Si Si Si Si Si Si Si Si Si Si Si Si Si Si Si Si Si Si Si Si Si Si Si Si Si Si Si Si Si Si Si Si Si Si Si Si Si Si Si Si Si Si Si Si Si Si Si Si Si Si Si Si Si Si Si Si Si Si Si Ni Ni Ni Ni Ni Ni Ni Ni Ni Ni Ni Ni Ni Ni Ni Ni Ni Ni Ni Ni Ni Ni Ni Ni Ni Ni Ni Ni Ni Ni Ni Ni Ni Ni Ni Ni Ni Ni Ni Ni Ni Ni Ni Ni Ni Ni Ni Ni Ni Ni Ni Ni Ni Ni Ni Ni Ni Ni Ni Ni Ni Ni Ni Ni Ni Ni Ni Ni Ni", "lowest_form_A": [[1.9, 0.0, 1.2], [1.9, 0.0, 31.53], [5.71, 0.0, 1.2], [5.71, 0.0, 31.53], [7.62, 3.3, 1.2], [7.62, 3.3, 31.53], [9.52, 0.0, 1.2], [9.52, 0.0, 31.53], [11.43, 3.3, 1.2], [11.43, 3.3, 31.53], [13.33, -0.0, 1.2], [13.33, -0.0, 31.53], [15.23, 3.3, 1.2], [15.23, 3.3, 31.53], [3.81, 1.1, 2.66], [1.9, 2.2, 4.32], [1.91, 0.0, 5.84], [3.81, 1.1, 7.42], [1.92, 2.18, 8.99], [1.9, -0.0, 10.55], [3.81, 1.1, 12.27], [2.02, 2.11, 13.8], [1.87, -0.03, 15.15], [1.91, -0.0, 17.55], [1.9, 2.19, 19.01], [3.81, 1.09, 20.66], [1.9, -0.01, 22.18], [1.9, 2.19, 23.77], [3.81, 1.1, 25.31], [1.9, -0.0, 26.89], [1.9, 2.2, 28.42], [3.81, 1.1, 30.07], [7.62, 1.1, 2.67], [5.72, 2.19, 4.32], [5.71, 0.0, 5.84], [7.62, 1.09, 7.44], [5.7, 2.19, 8.99], [5.71, -0.0, 10.54], [7.62, 1.09, 12.05], [5.59, 2.13, 13.8], [5.75, -0.03, 15.15], [5.7, -0.0, 17.55], [5.71, 2.19, 19.01], [7.62, 1.09, 20.66], [5.71, -0.01, 22.18], [5.71, 2.19, 23.77], [7.62, 1.1, 25.31], [5.71, -0.0, 26.89], [5.71, 2.2, 28.42], [7.62, 1.1, 30.07], [9.52, 4.4, 2.67], [7.62, 5.5, 4.32], [7.61, 3.29, 5.85], [9.51, 4.39, 7.44], [7.62, 5.49, 8.95], [7.6, 3.28, 10.56], [9.52, 4.39, 12.05], [7.61, 5.47, 13.7], [7.63, 3.3, 15.15], [7.62, 3.29, 17.55], [7.61, 5.48, 19.01], [9.52, 4.39, 20.66], [7.62, 3.29, 22.18], [7.62, 5.49, 23.77], [9.52, 4.39, 25.31], [7.61, 3.3, 26.89], [7.62, 5.5, 28.42], [9.52, 4.4, 30.07], [11.43, 1.1, 2.67], [9.52, 2.2, 4.32], [9.52, -0.0, 5.85], [11.43, 1.11, 7.43], [9.52, 2.2, 8.96], [9.54, -0.01, 10.56], [11.43, 1.1, 12.04], [9.52, 2.19, 13.71], [9.5, -0.0, 15.15], [9.52, -0.01, 17.55], [9.52, 2.19, 19.0], [11.43, 1.09, 20.66], [9.52, -0.01, 22.18], [9.52, 2.19, 23.77], [11.42, 1.1, 25.31], [9.52, -0.0, 26.89], [9.52, 2.2, 28.42], [11.42, 1.1, 30.07], [13.33, 4.4, 2.66], [11.42, 5.49, 4.32], [11.42, 3.3, 5.85], [13.33, 4.4, 7.42], [11.43, 5.51, 8.99], [11.42, 3.32, 10.56], [13.34, 4.39, 12.04], [11.43, 5.62, 13.8], [11.43, 3.27, 15.15], [11.42, 3.28, 17.55], [11.42, 5.49, 19.01], [13.33, 4.39, 20.66], [11.42, 3.29, 22.18], [11.43, 5.49, 23.77], [13.33, 4.39, 25.31], [11.42, 3.3, 26.89], [11.42, 5.5, 28.42], [13.33, 4.4, 30.07], [15.23, 1.1, 2.66], [13.33, 2.2, 4.32], [13.33, -0.0, 5.84], [15.23, 1.09, 7.42], [13.33, 2.19, 8.95], [13.33, -0.01, 10.54], [15.23, 1.1, 12.04], [13.32, 2.2, 13.69], [13.32, 0.04, 15.15], [13.33, -0.02, 17.55], [13.33, 2.19, 19.01], [15.23, 1.09, 20.66], [13.33, -0.0, 22.18], [13.33, 2.2, 23.77], [15.23, 1.1, 25.31], [13.33, -0.0, 26.89], [13.33, 2.2, 28.42], [15.23, 1.1, 30.07], [17.14, 4.4, 2.66], [15.23, 5.5, 4.32], [15.23, 3.3, 5.84], [17.14, 4.39, 7.42], [15.24, 5.49, 8.95], [15.23, 3.29, 10.53], [17.14, 4.39, 12.04], [15.25, 5.49, 13.69], [15.23, 3.29, 15.16], [15.23, 3.29, 17.55], [15.24, 5.49, 19.01], [17.14, 4.39, 20.66], [15.24, 3.29, 22.19], [15.24, 5.49, 23.77], [17.14, 4.39, 25.31], [15.23, 3.3, 26.89], [15.23, 5.49, 28.42], [17.14, 4.4, 30.07], [1.9, 2.2, 2.08], [3.81, 1.1, 5.11], [1.91, -0.0, 8.2], [1.94, 2.17, 11.32], [3.81, 1.09, 18.42], [1.9, 2.19, 21.46], [1.9, -0.0, 24.54], [3.81, 1.1, 27.61], [1.9, 2.2, 30.65], [5.71, 2.2, 2.08], [7.62, 1.1, 5.13], [5.71, 0.0, 8.2], [5.68, 2.17, 11.32], [7.59, 1.11, 14.27], [7.61, 1.09, 18.42], [5.71, 2.19, 21.46], [5.71, -0.0, 24.54], [7.62, 1.1, 27.61], [5.71, 2.2, 30.65], [7.62, 5.5, 2.08], [9.52, 4.39, 5.13], [7.6, 3.28, 8.21], [7.61, 5.48, 11.25], [9.54, 4.39, 14.27], [9.52, 4.39, 18.43], [7.62, 5.49, 21.46], [7.62, 3.29, 24.54], [9.52, 4.39, 27.61], [7.62, 5.5, 30.65], [9.52, 2.2, 2.09], [11.43, 1.1, 5.13], [9.54, -0.01, 8.21], [9.52, 2.19, 11.26], [11.42, 1.06, 14.27], [11.42, 1.08, 18.42], [9.52, 2.19, 21.46], [9.52, -0.0, 24.54], [11.42, 1.1, 27.61], [9.52, 2.2, 30.65], [11.42, 5.5, 2.08], [13.33, 4.4, 5.12], [11.42, 3.31, 8.21], [11.42, 5.53, 11.32], [13.33, 4.4, 14.27], [13.33, 4.39, 18.42], [11.43, 5.49, 21.46], [11.42, 3.3, 24.54], [13.33, 4.39, 27.61], [11.42, 5.5, 30.65], [13.33, 2.2, 2.08], [15.23, 1.1, 5.12], [13.33, -0.01, 8.2], [13.33, 2.2, 11.25], [15.22, 1.08, 14.27], [15.23, 1.09, 18.42], [13.33, 2.19, 21.46], [13.33, -0.0, 24.54], [15.23, 1.1, 27.61], [13.33, 2.2, 30.65], [15.23, 5.5, 2.08], [17.14, 4.4, 5.12], [15.23, 3.3, 8.18], [15.24, 5.49, 11.25], [17.15, 4.38, 14.27], [17.14, 4.38, 18.42], [15.24, 5.49, 21.46], [15.23, 3.29, 24.54], [17.14, 4.4, 27.61], [15.23, 5.5, 30.65]], "top_of_the_easiest_route_A": [[1.9, 0.0, 1.2], [1.9, 0.0, 31.53], [5.71, 0.0, 1.2], [5.71, 0.0, 31.53], [7.62, 3.3, 1.2], [7.62, 3.3, 31.53], [9.52, 0.0, 1.2], [9.52, 0.0, 31.53], [11.43, 3.3, 1.2], [11.43, 3.3, 31.53], [13.33, 0.0, 1.2], [13.33, 0.0, 31.53], [15.23, 3.3, 1.2], [15.23, 3.3, 31.53], [3.81, 1.1, 2.66], [1.9, 2.19, 4.31], [1.9, -0.01, 5.83], [3.8, 1.09, 7.41], [1.91, 2.18, 8.97], [1.88, -0.01, 10.52], [3.79, 1.04, 12.1], [1.87, 2.27, 13.69], [1.78, -0.02, 15.25], [1.91, -0.01, 17.61], [1.92, 2.19, 19.04], [3.82, 1.09, 20.67], [1.92, -0.01, 22.2], [1.92, 2.19, 23.78], [3.82, 1.1, 25.32], [1.91, -0.0, 26.9], [1.91, 2.2, 28.42], [3.81, 1.1, 30.08], [7.62, 1.1, 2.66], [5.71, 2.19, 4.32], [5.7, -0.01, 5.84], [7.61, 1.08, 7.43], [5.69, 2.18, 8.96], [5.69, -0.03, 10.54], [7.61, 1.08, 12.02], [5.79, 2.26, 13.63], [5.93, -0.06, 15.26], [5.75, 0.0, 17.62], [5.73, 2.19, 19.03], [7.64, 1.1, 20.68], [5.73, -0.0, 22.2], [5.72, 2.19, 23.78], [7.63, 1.1, 25.32], [5.72, -0.0, 26.9], [5.72, 2.2, 28.42], [7.62, 1.1, 30.08], [9.52, 4.4, 2.66], [7.61, 5.5, 4.31], [7.61, 3.29, 5.84], [9.51, 4.39, 7.41], [7.61, 5.48, 8.95], [7.6, 3.27, 10.53], [9.52, 4.4, 12.06], [7.82, 5.45, 13.69], [7.6, 3.29, 15.16], [7.65, 3.3, 17.56], [7.63, 5.48, 19.03], [9.54, 4.39, 20.67], [7.64, 3.29, 22.2], [7.63, 5.49, 23.78], [9.53, 4.39, 25.31], [7.62, 3.3, 26.9], [7.62, 5.5, 28.42], [9.52, 4.4, 30.08], [11.42, 1.1, 2.66], [9.51, 2.19, 4.31], [9.52, -0.0, 5.85], [11.42, 1.09, 7.41], [9.52, 2.2, 8.97], [9.53, -0.0, 10.56], [11.41, 1.1, 12.06], [9.61, 2.41, 13.79], [9.52, 0.01, 15.16], [9.55, -0.01, 17.56], [9.56, 2.19, 19.03], [11.45, 1.09, 20.67], [9.54, -0.0, 22.2], [9.54, 2.2, 23.78], [11.44, 1.1, 25.32], [9.53, -0.0, 26.9], [9.52, 2.2, 28.42], [11.43, 1.1, 30.08], [13.33, 4.4, 2.66], [11.42, 5.49, 4.31], [11.42, 3.29, 5.83], [13.32, 4.39, 7.42], [11.41, 5.49, 8.96], [11.41, 3.29, 10.52], [13.29, 4.4, 12.06], [3.86, 0.85, 14.47], [11.54, 3.35, 15.18], [11.45, 3.28, 17.57], [11.44, 5.48, 19.03], [13.35, 4.39, 20.68], [11.45, 3.29, 22.2], [11.44, 5.49, 23.78], [13.34, 4.39, 25.32], [11.43, 3.3, 26.9], [11.43, 5.49, 28.42], [13.33, 4.4, 30.08], [15.23, 1.1, 2.66], [13.32, 2.19, 4.31], [13.32, -0.01, 5.83], [15.23, 1.09, 7.42], [13.32, 2.19, 8.95], [13.32, -0.0, 10.53], [15.21, 1.1, 12.02], [13.37, 2.26, 13.69], [13.38, 0.08, 15.16], [13.35, -0.02, 17.56], [13.35, 2.19, 19.02], [15.25, 1.09, 20.66], [13.35, -0.0, 22.2], [13.34, 2.19, 23.78], [15.24, 1.1, 25.32], [13.34, -0.0, 26.9], [13.33, 2.2, 28.42], [15.24, 1.1, 30.08], [17.14, 4.4, 2.66], [15.23, 5.49, 4.31], [15.23, 3.29, 5.84], [17.13, 4.39, 7.42], [15.23, 5.49, 8.94], [15.22, 3.28, 10.54], [17.12, 4.38, 12.03], [15.26, 5.51, 13.64], [15.22, 3.35, 15.16], [15.25, 3.3, 17.56], [15.26, 5.49, 19.04], [17.16, 4.39, 20.68], [15.25, 3.29, 22.2], [15.25, 5.5, 23.78], [17.15, 4.39, 25.32], [15.24, 3.3, 26.9], [15.24, 5.5, 28.42], [17.14, 4.4, 30.08], [1.9, 2.2, 2.08], [3.8, 1.09, 5.11], [1.89, -0.01, 8.18], [1.92, 2.18, 11.29], [3.83, 1.08, 18.43], [1.92, 2.19, 21.48], [1.91, -0.0, 24.55], [3.81, 1.1, 27.62], [1.9, 2.2, 30.65], [5.71, 2.2, 2.08], [7.62, 1.09, 5.13], [5.7, -0.01, 8.19], [5.67, 2.17, 11.26], [7.67, 1.15, 14.26], [7.65, 1.1, 18.45], [5.73, 2.19, 21.47], [5.72, -0.0, 24.55], [7.62, 1.1, 27.62], [5.71, 2.2, 30.65], [7.62, 5.5, 2.08], [9.51, 4.39, 5.11], [7.61, 3.28, 8.2], [7.61, 5.46, 11.26], [10.57, 5.04, 13.95], [9.54, 4.39, 18.43], [7.63, 5.49, 21.47], [7.63, 3.29, 24.54], [9.53, 4.39, 27.62], [7.62, 5.5, 30.65], [9.52, 2.2, 2.08], [11.42, 1.09, 5.11], [9.53, -0.0, 8.22], [9.5, 2.21, 11.3], [11.46, 1.13, 14.3], [11.46, 1.08, 18.44], [9.54, 2.2, 21.47], [9.53, -0.0, 24.55], [11.43, 1.1, 27.62], [9.52, 2.2, 30.65], [11.42, 5.5, 2.08], [13.32, 4.39, 5.11], [11.41, 3.29, 8.18], [11.39, 5.48, 11.25], [13.33, 4.47, 14.28], [13.35, 4.39, 18.45], [11.44, 5.49, 21.47], [11.44, 3.3, 24.55], [13.34, 4.4, 27.62], [11.43, 5.5, 30.65], [13.33, 2.2, 2.08], [15.23, 1.09, 5.12], [13.32, -0.01, 8.18], [13.31, 2.18, 11.25], [15.31, 1.15, 14.25], [15.26, 1.09, 18.42], [13.35, 2.19, 21.47], [13.34, -0.0, 24.55], [15.24, 1.1, 27.62], [13.33, 2.2, 30.65], [15.23, 5.5, 2.08], [17.13, 4.4, 5.12], [15.22, 3.28, 8.2], [15.23, 5.48, 11.23], [17.16, 4.39, 14.27], [17.15, 4.39, 18.45], [15.25, 5.5, 21.48], [15.25, 3.3, 24.55], [17.14, 4.4, 27.62], [15.24, 5.5, 30.65]]}, "run_times": ["search for forms and paths on the learned potential PET-MAD (209 atoms): 16,750 s on 16 vCPUs (AMD EPYC).", "r²SCAN relaxations of forms, paths and saddles in the DFT code, 20 runs (209 atoms): 162 to 3,452 s each on 16 vCPUs (AMD EPYC, AMD EPYC 9755, Intel Xeon, Intel Xeon 6975P-C).", "search for forms and paths on the learned potential PET-MAD, 13 runs (95 to 209 atoms): 4 to 1,822 s each on 8 vCPUs (AMD EPYC).", "r²SCAN single point, with a search for lower electronic states, in the DFT code, 13 runs (209 atoms): 57 to 76 s each on one H100.", "PBEsol stresses of the perfect crystal, for its lattice, in the DFT code (3 atoms): 6 s on 16 vCPUs (AMD EPYC).", "PBEsol single point, with a search for lower electronic states, in the DFT code, 2 runs (209 atoms): 25 to 30 s each on one H100.", "RPBE stresses of the perfect crystal, for its lattice, in the DFT code (3 atoms): 6 s on 16 vCPUs (AMD EPYC).", "RPBE single point, with a search for lower electronic states, in the DFT code, 2 runs (209 atoms): 28 to 29 s each on one H100.", "r²SCAN single point, with a search for lower electronic states, in the DFT code (210 atoms): 57 s on one H200.", "PBEsol single point, with a search for lower electronic states, in the DFT code (210 atoms): 40 s on one H200.", "RPBE single point, with a search for lower electronic states, in the DFT code (210 atoms): 25 s on one H200.", "r²SCAN relaxations of forms, paths and saddles in the DFT code, 9 runs (95 atoms): 185 to 378 s each on 8 vCPUs (AMD EPYC, Intel Xeon).", "r²SCAN single point, with a search for lower electronic states, in the DFT code, 11 runs (95 to 96 atoms): 441 to 588 s each on 8 vCPUs (AMD EPYC).", "PBEsol single point, with a search for lower electronic states, in the DFT code, 3 runs (95 to 96 atoms): 206 to 219 s each on 8 vCPUs (AMD EPYC).", "RPBE single point, with a search for lower electronic states, in the DFT code, 3 runs (95 to 96 atoms): 197 to 214 s each on 8 vCPUs (AMD EPYC)."]}